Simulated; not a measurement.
{"formula": "Rb3Pd2O6", "space_group": "R-3", "property": "plasma frequency and Fermi velocity", "method": {"name": "r²SCAN", "program": "The DFT code and BoltzTraP2 26.3.1", "known_error": "In our tests on 28 metals, its plasma frequencies missed the measured ones by 13% in the median and were mostly too high, most of all in the magnets Fe and FeSn, at 1.7 and 2.6 times the measured."}, "notes": ["BoltzTraP2 interpolated the bands from 16406 irreducible k-points. The sums over the Fermi surface are at 300 K, without spin–orbit coupling. The plasma frequency is Drude's, unscreened. All electrons are taken to have one mean free path λ, which isn't calculated. Correlations that make electrons heavier are left out.", "These are the figures of the magnetic order that is given, and can change much with that order.", "The remaining notes are on the crystal's structure and ground state.", "Without a U, r²SCAN can turn an insulating oxide or halide with moments into a metal.", "r²SCAN can give a metal moments that are too large, or that the real one lacks, and can choose the wrong order."], "caution": "Some of these results are doubtful; see the notes after them.", "values": {"plasma_frequency_eV": 0.84, "rms_fermi_velocity_1e5_m_per_s": 1.44, "resistivity_times_mean_free_path_1e-16_ohm_m2": 110, "lowest_plasma_frequency_eV": 0.15, "highest_plasma_frequency_eV": 1.43, "resistivity_times_mean_free_path_along_best_axis_1e-16_ohm_m2": 38.1, "resistivity_times_mean_free_path_along_worst_axis_1e-16_ohm_m2": null, "spin_polarisation_of_current_percent": -100}, "structure": {"cell": {"a": 11.207, "c": 10.803}, "sites": [["Rb", "18f", 0.0246, 0.3947, 0.3419], ["Pd", "3a", 0, 0, 0], ["Pd", "3b", 0, 0, 0.5], ["Pd", "6c", 0, 0, 0.2498], ["O", "18f", 0.0194, 0.1405, 0.3755], ["O", "18f", 0.0269, 0.1431, 0.8749]], "relaxed_in": "r²SCAN", "starting_structure": "a guess, made by putting other elements into another crystal's structure, and relaxing or resizing it with learned potentials"}, "ground_state": {"method": "r²SCAN", "program": "dft", "energy_above_hull_meV_per_atom": 0, "magnetic_order": "ferromagnetic", "kind_of_order_is_decided_in_this_method": false}, "notes_on_the_results": {"notes": ["The plasma frequency is 0.15 eV in the ab plane and 1.43 along c, with a root mean square of 0.84.", "The resistivity times λ is 2000 × 10⁻¹⁶ Ω m² in the ab plane and 38.1 along c, with a harmonic mean of 110. A product of over 999 isn't given as a value, since it is only rough, and the k-mesh's noise can make it far too low.", "The mean plasma frequency is 0.01 eV for the majority spin and 0.84 eV for the minority spin, which add in squares. In these sums the two spins have 0.00 and 0.23 states per eV and atom. With one relaxation time, the current's spin polarisation is 100%, in favour of the minority spin.", "A plasma frequency under 0.2 eV may be mostly the k-mesh's noise.", "Its free electrons move almost only along one direction. Such a metal often opens a gap by a Peierls distortion, which needs a larger cell or less symmetry than the relaxation allows.", "The remaining notes are on the crystal's structure and ground state.", "The magnetic order is undecided, since the lowest states are too close to rank with confidence.", "The Pd ions lie on a symmetry axis and, by a rough count from the net moment, may have their d level partly filled, and no run started from a Jahn–Teller distortion that alternates from ion to ion. So r²SCAN could have missed a gap that needs such a distortion, or an order of the orbitals or charges.", "The ground state's Fermi level lies about 0.2 eV below a gap of about 1.9 eV, with 2 holes between them for every 22 atoms."]}, "run_times": {"this_property": ["r²SCAN single point with band energies, 58 runs (22 atoms, 320 k-points, spin-polarised): from 29 s (bands at 46 k-points) to 4.1 min (bands at 530 k-points) on 16 vCPUs, summing to 90 min.", "BoltzTraP2, band interpolation and Boltzmann transport, 5 runs (22 atoms): from 2 s (9 bands, 46 irreducible k-points) to 37 s (10 bands, 2,300 irreducible k-points) on 4 vCPUs, summing to 50 s.", "BoltzTraP2, band interpolation and Boltzmann transport, 2 runs (22 atoms, 10 bands): 3.2 min (5,782 irreducible k-points) and 21 min (16,406 irreducible k-points) on 32 vCPUs.", "Together these used 37 vCPU-hours."]}}